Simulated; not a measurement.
{"property": "ideal shear strength", "host": "Os", "host_structure": "hcp", "load": "shear on (1 0 -1 0) along [-1 2 -1 0]", "series": ["Ideal strengths of hcp Os", "The ideal strength of hcp crystals in shear on (1 0 -1 0) along [-1 2 -1 0]"], "definition": "The crystal's (1 0 -1 0) planes, whose normal is z, are sheared evenly towards [-1 2 -1 0], which is x, with its atoms and the other five stresses relaxed. The ideal strength is the first peak of the true stress against the engineering strain, along a path that keeps the cell's periodicity and the symmetry that the load leaves. It is an upper bound for a crystal with no defects, and real ones usually fail far below it.", "method": "r²SCAN, PBEsol and RPBE each relaxed the crystal and followed its own path, in VASP 6.6.1 (a patched build), in a cell of 2 atoms with 13,122 k-points and Methfessel–Paxton smearing of 0.16 eV. All values are from plane waves to 600 eV and the PAW dataset Os_sv_GW. Stresses were corrected for the basis's Pulay stress. An optimiser of ours relaxed whatever the load's symmetry leaves free, until what was left should change the stress by about 1% or 0.02 GPa, though a point, even the peak, can be some 6% high where the crystal is about to give way. The highest point was then nudged, within that symmetry, and relaxed again more tightly. A fall of under 2% or 0.12 GPa isn't counted as a peak. The peak is the highest calculated point, so its strain can be off by half a step, and its stress can be about 2% low. The runs had no spin, and at the highest stress a start from parallel moments found no lower state. r²SCAN's path was tested near its highest stress, and further back if it was unstable there. The test took the phonons by finite displacements (Phonopy), at the 12 wavevectors of a supercell of 24 atoms with 256 k-points, and long waves in every direction from the elastic constants under that stress. It misses instabilities at other wavevectors, and any that has healed by that strain. Wavevectors are in the conventional cell's reciprocal vectors. There is no spin–orbit coupling, zero-point motion or temperature.", "known_errors": "On the cases calculated so far, the main method missed its check against published measurements, most of them taken from abstracts or at second hand: a crystal's lowest limit in shear differed from the stress at an indenter's first pop-in by 38% (1.9 GPa) at the median of 22 crystals, and was the higher in 12, and the order was right in 83% of the pairs whose measurements differ by over 30%. In a sample of cases, a finer k-mesh with less smearing moved most peaks by under 1%, but several metals' by up to 7%. Where a curve pauses, the mesh can also decide whether that pause counts as the first peak, and so change the value severalfold. Single points in a second code, our DFT code, on the same structures gave most peak stresses within 2%, and all over 1 GPa within 6%. A metal's first slope is less certain than its peak. ", "peak_stress_GPa": {"r2SCAN": 31.4, "PBEsol": 31.5, "RPBE": 28.1}, "agreement": "The methods span 3.4 GPa, or 11% of their mean size.", "strain_at_the_peak_percent": {"r2SCAN": 17.5, "PBEsol": 17.5, "RPBE": 17.5}, "how_the_path_ends": {"r2SCAN, PBEsol and RPBE": "The stress passes through a smooth peak."}, "earlier_instability": "In r²SCAN the path becomes unstable at about 9.0% strain and 22.2 GPa, which is 71% of its highest stress, by a soft phonon at q = (0.5, 0, 0). Beyond that the crystal would leave this path. It may fail there, or turn into a less symmetric form that carries more, which wasn't followed.", "peak_stress_over_modulus_under_this_load_r2SCAN": 0.113, "unstrained_crystal": {"space_group": "P6_3/mmc (194)", "conventional_cell_to_which_the_indices_refer": {"r2SCAN": {"a_ang": 2.738, "c_ang": 4.316, "gamma": 120.0}, "PBEsol": {"a_ang": 2.729, "c_ang": 4.308, "gamma": 120.0}, "RPBE": {"a_ang": 2.765, "c_ang": 4.361, "gamma": 120.0}}, "modulus_under_this_load_from_the_elastic_constants_r2SCAN_GPa": 278, "the_same_from_a_parabola_through_the_path's_first_three_points_r2SCAN_GPa": 281, "structure_r2SCAN": {"cell_ang": [[-1.369, 0.0, 2.371], [2.738, 0.0, 0.0], [0.0, 4.316, 0.0]], "atoms_ang": ["Os 1.369 1.079 0.790", "Os 0.000 3.237 1.581"]}}, "path_r2SCAN": {"columns": ["strain_percent", "stress_GPa", "energy_meV_per_atom", "volume_change_percent", "strain_along_z_percent", "the_Os–Os_bond_that_stretches_most_ang"], "rows": ["0.0 | 0.0 | 0.0 | 0.0 | 0.0 | 2.738", "1.4 | 3.87 | 2.4 | 0.0 | 0.0 | 2.755", "3.5 | 9.46 | 14.7 | 0.1 | 0.2 | 2.784", "7.0 | 18.0 | 57.0 | 0.4 | 0.6 | 2.836", "10.5 | 25.2 | 123.5 | 0.8 | 1.3 | 2.896", "14.0 | 29.8 | 208.1 | 1.3 | 2.4 | 2.962", "15.8 | 31.1 | 254.5 | 1.6 | 3.0 | 2.997", "17.5 | 31.4 | 302.1 | 2.0 | 3.7 | 3.034", "19.2 | 30.7 | 349.1 | 2.3 | 4.5 | 3.073", "21.0 | 28.5 | 393.6 | 2.6 | 5.4 | 3.114"]}, "tests_of_stability_r2SCAN": {"columns": ["strain_percent", "lowest_phonon", "stiffness_of_the_softest_long_wave_GPa"], "rows": ["7.0 | 1.80 THz at q = (0.5, 0, 0) | 206.1", "10.5 | 1.52i THz at q = (0.5, 0, 0) | 150.9", "15.8 | 3.13i THz at q = (0.5, 0, 0) | 51.6"]}, "path_PBEsol_strain_percent_and_stress_GPa": "0.0 0.0; 1.4 3.89; 3.5 9.52; 7.0 18.1; 10.5 25.2; 14.0 29.9; 15.8 31.2; 17.5 31.5; 19.2 30.8; 21.0 28.5", "path_RPBE_strain_percent_and_stress_GPa": "0.0 0.0; 1.4 3.51; 3.5 8.58; 7.0 16.3; 10.5 22.7; 14.0 26.8; 15.8 27.9; 17.5 28.1; 19.2 27.3; 21.0 25.2", "at_the_highest_stress_r2SCAN": {"space_group": "P2_1/m (11)", "stresses_xx_yy_zz_yz_xz_xy_GPa_tension_positive": [0.0, -0.02, 0.01, 0.0, 31.4, 0.0], "bonds_in_the_cell_with_their_lengths_unstrained_and_here_ang": ["2 Os–Os: 2.74 to 3.03", "2 Os–Os: 2.68 to 2.72", "2 Os–Os: 2.68 to 2.69", "2 Os–Os: 2.74 to 2.72", "2 Os–Os: 2.68 to 2.62", "2 Os–Os: 2.74 to 2.64"], "structure": {"cell_ang": [[-0.947, 0.0, 2.459], [2.725, 0.0, 0.0], [0.0, 4.265, 0.0]], "atoms_ang": ["Os 1.525 1.066 0.806", "Os 0.252 3.199 1.653"]}}, "run_times": ["r²SCAN relaxation of the crystal, in VASP (2 atoms): 495 s on 16 vCPUs (AMD EPYC).", "r²SCAN relaxations along the path, in VASP, 4 runs (2 atoms): 980 to 1,434 s each on 16 vCPUs (AMD EPYC).", "r²SCAN single point at the peak, and a trial of moments, in VASP (2 atoms): 1,896 s on 16 vCPUs (AMD EPYC).", "r²SCAN phonons and stiffness of the unstrained crystal, in VASP (36 atoms): 4,980 s on 32 vCPUs (Intel Xeon).", "r²SCAN phonons and stiffness of the strained crystal, in VASP, 3 runs (24 atoms): 8,386 to 9,078 s each on 32 vCPUs (AMD EPYC, Intel Xeon).", "PBEsol relaxation of the crystal, in VASP (2 atoms): 101 s on 16 vCPUs (AMD EPYC).", "PBEsol relaxations along the path, in VASP, 2 runs (2 atoms): 494 to 1,370 s each on 16 vCPUs (Intel Xeon).", "RPBE relaxation of the crystal, in VASP (2 atoms): 75 s on 16 vCPUs (AMD EPYC).", "RPBE relaxations along the path, in VASP, 2 runs (2 atoms): 400 to 1,247 s each on 16 vCPUs (AMD EPYC, Intel Xeon)."]}